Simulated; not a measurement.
{"film": "amorphous InGaZnO₄ (cooled at 270 K/ps)", "defect": "an added N₂ molecule", "method": "Plane-wave PAW DFT in our DFT code, at the one k-point (¼, ¼, ¼) and at the film's own fixed lattice. r²SCAN found the structures, with the middle of a smooth cutoff at 330 eV in the searches and then at 540 eV. HSE06, DD-PBE0 and HISS are single points at those structures, at 510 eV. DD-PBE0 has 1/ε∞ = 0.279 of exact exchange, by the film's calculated ε∞, and HISS is a double range-separated hybrid. An even number of electrons was relaxed without spin, and then tested for a lower magnetic state in r²SCAN, but not in the hybrids. \"HSE06, relaxed\" is no single point, but has each structure converged again in HSE06. At each charge DFT relaxed starting structures about the site. Where a first round of those gave a form of the wanted sort, with an even number of electrons, a learned potential proposed more. The lowest form of that sort was taken, which needn't be the lowest in the cell. Where hops were searched, it then settled, step by step, into any lower minimum that it reaches with its charge kept, either over less than 0.2 eV or, if that minimum is no hop away, by a way no higher than its lowest hop. The film wasn't annealed about it. Only whole, neutral N₂ was searched. The first starts lay within about 3.5 Å of the chosen O, and were followed wherever they relaxed to. No dispersion correction was added, which would lower a molecule's energy in the film. Its turning and rattling are treated as harmonic vibrations, which is crude in a wide void. A hop moves the defect by over 1.5 Å, or changes which anions are bonded to each other. It keeps its charge all the way, and in r²SCAN has a barrier back of at least 0.15 eV. Ways on which the charge leaves for a band weren't aimed at, and don't count. A hop may only cross the void that it's in, and leaving that can take several times as much, so the lowest doesn't show how mobile it is. It starts beside its cell's widest void, so the barriers to leaving that are probably higher than those between narrower places. A hop's barrier is r²SCAN's highest saddle over the start, with no zero-point energy or correction for images. Where it has several, those within 0.1 eV of that one were tested too, and some lower ones, as where its prefactor is large. Its rate adds the waiting time over any of them that lengthens the wait by a quarter or more in some method. An untested one may still be the slowest. A rate is along that one way, and counts no time in any minimum but the start. A hop's end may fall further. A single hop may be undone, so these aren't the activation energies of diffusion. Rates are from harmonic transition-state theory with quantum modes and no thermal expansion, times Skodje and Truhlar's tunnelling factor for a parabolic barrier. A prefactor is one saddle's rate divided by exp(−barrier/kT), so it includes the zero-point energy, which the barrier leaves out. Every method's rate has r²SCAN's prefactor, in which any other mode within 15 cm⁻¹ of zero counts as 15. A hop is a site's lowest of its sort in r²SCAN, even where the defect would sooner ionise. A site has no value where none of that sort was converged, and may have none where its search suggests a lower one, so those that have one needn't be typical. Nor has it one in a method in which the hop is shallow, with a filled level at its start or a counted saddle over the conduction edge or within 0.3 eV of it. Of a site's hops that end with the same sort of bonds among anions, only the lowest counts, and none does where a lower way was left unjoined. Two sites that lead to one form and hop count once. Each quantity is over the sites that have it in all the methods shown, if there are at least four, and a method that lacks over a fifth of its sites isn't shown. Any groups are by the metals about the defect's anion at the start.", "film's_making": "The film is modelled by 8 cubic, periodic and stoichiometric cells of 168 atoms, with no surface and no hydrogen of their own. A learned potential cooled each from a melt, at 270 K/ps from 1,900 to 700 K, at no pressure. r²SCAN relaxed the cells to zero pressure, though a cube keeps a shear stress of about 1 GPa, and aged them: it put a vacancy (neutral, and +2) or a proton at each O, or a hydride beside each metal atom, relaxed, undid that and relaxed again, and kept any form that was over 0.04 eV lower with no O–O or metal–metal bond. A wider search can still find lower ones. A sputtered or ALD film isn't made so, and its structure may differ.", "known_errors": {"hops": "At 14 sites of seven such defects in two compositions, r²SCAN's search was repeated with about twice the starts and paths. Two, of F and Cl in an O's place, found lower starts and hadn't ended. Of the others' 14 lowest barriers, eight stayed within 0.05 eV, and six fell, by 3 to 23%, so a lower hop is often missed. Converged again in cells four times as large, in r²SCAN at the lower cutoff, 13 barriers moved by 0.06 eV (root mean square; 4% of their mean), and one of them by about 20%. Another, which moves 26 atoms, didn't converge there. At the same structures, 94 r²SCAN barriers, none of them O₂'s, differed in VASP by 0.05 eV (root mean square; 4% of their mean), and the oxide ion's by 9%. Against the RPA at the same structures, 131 barriers of F, Cl, N₂ and the oxide ion differed by 8% in r²SCAN, 4% in HSE06, 5% in DD-PBE0 and 14% in HISS (root mean squares, over their mean of 1.3 eV). These defects' prefactors weren't tested, and nor was the harmonic approximation."}, "lab_check": {"hops": "We know of no measured barrier or rate that is surely this defect's, so these values are unchecked."}, "density_g/cm³": 5.75, "sites": "8 in 8 cells, each an O that was chosen beside its cell's widest void", "sites_at_which_a_hop_was_found,_by_charge": {"0": 8}, "the barrier of the lowest hop found at charge 0 (N₂ moves to another place), in eV": {"sites": 8, "mean": {"r²SCAN": 1.82, "HSE06": 1.88, "DD-PBE0": 1.88, "HISS": 1.95, "HSE06, relaxed": 1.87}, "standard_deviation": {"r²SCAN": 0.87, "HSE06": 0.92, "DD-PBE0": 0.93, "HISS": 0.99, "HSE06, relaxed": 0.91}, "least": {"r²SCAN": 0.64, "HSE06": 0.59, "DD-PBE0": 0.57, "HISS": 0.51, "HSE06, relaxed": 0.6}, "most": {"r²SCAN": 3.47, "HSE06": 3.61, "DD-PBE0": 3.62, "HISS": 3.72, "HSE06, relaxed": 3.58}}, "log10 of the rate per second of the lowest hop found at charge 0 (N₂ moves to another place), at 100 °C": {"sites": 8, "mean": {"r²SCAN": -12.4, "HSE06": -13.1, "DD-PBE0": -13.2, "HISS": -14.1, "HSE06, relaxed": -13.0}, "standard_deviation": {"r²SCAN": 12.1, "HSE06": 12.8, "DD-PBE0": 12.9, "HISS": 13.6, "HSE06, relaxed": 12.7}}, "log10 of the rate per second of the lowest hop found at charge 0 (N₂ moves to another place), at 250 °C": {"sites": 8, "mean": {"r²SCAN": -5.3, "HSE06": -5.9, "DD-PBE0": -5.9, "HISS": -6.5, "HSE06, relaxed": -5.8}, "standard_deviation": {"r²SCAN": 8.7, "HSE06": 9.2, "DD-PBE0": 9.3, "HISS": 9.8, "HSE06, relaxed": 9.1}}, "log10 of the rate per second of the lowest hop found at charge 0 (N₂ moves to another place), at 400 °C": {"sites": 8, "mean": {"r²SCAN": -1.4, "HSE06": -1.8, "DD-PBE0": -1.8, "HISS": -2.3, "HSE06, relaxed": -1.8}, "standard_deviation": {"r²SCAN": 6.9, "HSE06": 7.3, "DD-PBE0": 7.3, "HISS": 7.7, "HSE06, relaxed": 7.2}}}